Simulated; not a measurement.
{"material": "Pmmn Cu₃Al(001) on P4/mmm K₂PdCl₄(111)", "family": "metals on semiconductors and insulators", "design": {"substrate": "K2PdCl4", "film": "Cu3Al", "fit": 1}, "method": "One abrupt interface between two stoichiometric slabs in vacuum, at 0 K, with the film strained to the substrate. Indices are on the axes of each space group's standard setting. Each crystal was relaxed beforehand in r²SCAN+rVV10 in VASP. The learned potential PET-MAD ranked its faces and endings, and with D3 chose the arrangement, and but for magnetic metals and some other magnets set the film's thinning and inner displacements and each slab's far face, which DFT holds as they are. r²SCAN+rVV10 in our DFT code (PAW, 480 eV, dipole correction) relaxed up to 6 Å on each side of the interface, and the same atoms of each slab alone, for up to three pairs of endings. The values are those of the pair with the highest work of separation less the cost of its two cuts, which is the potential's less what the bare slabs gain in DFT. Band edges are those of the unstrained bulk crystals in HSE06, plus any spin–orbit shift from r²SCAN in VASP, lined up by the atoms' potentials in each slab's middle, and followed to the interface along any field there.", "check_against_measurements": {"summary": "The barriers were compared with published measurements on 249 pairs, whatever face was measured and with a pair's two barriers related by its measured gap, and were 0.45 eV off for electrons and 0.53 for holes (root mean square), with the largest misses on wide gaps. Their differences between two substrates under one metal beat predicting none, though for electrons only narrowly without the gaps of over 5 eV, but those between two metals on one substrate didn't: they were 0.44 eV off against 0.38, though 70% of those measured at 0.2 eV or more had the right sign. The works were compared with those of 62 pairs, mostly from liquid drops on ceramics or glass and then raised by 28% (the median by which the solid metals' calculated surface energies exceed their liquids' measured surface tensions), and were 0.76 J/m² too high on average, most of all on nitrides, SiC and diamond, and their differences were worse than predicting none (1.04 against 0.54 J/m²). The dipole is unchecked. Where two metals' barriers were calculated to differ by 0.65 eV or more, the measured difference was typically a third of that, so a ranking of metals is the calculation's, and may not hold in real contacts. The 25 electron barriers that were calculated at 0.6 eV or less, with 1.5 eV or more for holes, were 0.5 eV too low on average. About a fifth of the library was added after this comparison: most of its magnets, ordered alloys and semimetals, every crystal of over 24 atoms, and those with Pr, Nd or a noble gas. Eleven electron barriers with those metals, seven of them Cr's, were then 0.77 eV off, or 0.43 without Cr on BN, which was 2.2 eV too low. Three more were stopped unfinished.", "properties": {"electron barrier": {"bar": "missed, with an error in a change of substrate of 0.63 eV, against a bar of 0.40 and 1.31 for predicting no change", "least_change_taken_as_resolved": "0.65 eV"}, "hole barrier": {"bar": "missed, with an error in a change of substrate of 0.80 eV, against a bar of 0.40 and 1.71 for predicting no change", "least_change_taken_as_resolved": "0.8 eV"}}, "failed": {"a barrier's change between two metals on one substrate": "an error of 0.44 eV, against a bar of 0.40 and 0.38 for predicting no change", "work of separation": "an error in a change of 1.04 J/m², against a bar of 0.45 and 0.54 for predicting no change"}}, "known_limit": "Against measurements of liquid metals on crystals with a gap, this method's works of separation did worse than predicting no change. They are those of ideal, clean faces, and can be many times the measured ones, above all on diamond, SiC and nitrides.", "warnings": ["Nothing tests how far the two crystals would react in time, or whether this interface could be grown. Other faces, endings or oxygen contents can give very different values."], "caution": "Some of these results are doubtful; see the notes after them.", "substrate": {"formula": "K2PdCl4", "space_group": "P4/mmm", "lattice_lengths_A": [7.004, 7.004, 4.011], "face": "(111)", "cells_in_the_ending": 1, "outer_planes_before_relaxing": "Cl, K₂PdCl₂ at 1.5 Å, Cl₂ at 3.0 Å (the cut goes through a plane of Cl₂, and leaves it partly filled, with Cl)", "on_the_relaxed_bare_face": "each element's outermost atom lies at a depth of 0.0 Å for Cl, 1.4 Å for Pd and 1.4 Å for K", "hse06_gap_eV": 3.05, "r2scan_rvv10_gap_without_spin_orbit_coupling_eV": 1.65, "spin_orbit_coupling_included": true, "bare_ionisation_energy_eV": 7.15, "bare_electron_affinity_eV": 4.1}, "film": {"formula": "Cu3Al", "space_group": "Pmmn", "lattice_lengths_A": [4.175, 5.096, 4.498], "face": "(001)", "cells_in_the_ending": 1, "outer_planes_before_relaxing": "CuAl, Cu₂ at 0.8 Å, Cu₂ at 2.2 Å", "on_the_relaxed_bare_face": "each element's outermost atom lies at a depth of 0.0 Å for Al and 0.0 Å for Cu", "note": "The lattice lengths are the unstrained crystal's, and the bare levels the strained film's.", "bare_work_function_eV": 4.5}, "fit": "6 cells of Cu₃Al(001) on 2 of K₂PdCl₄(111), with [010] along [1-10], in 126.3 Å² and 228 atoms; the film is strained by +1.8% and −2.8% in the plane and +0.8% along its normal", "values": {"electron_barrier_eV": 0.5, "hole_barrier_eV": 2.54, "work_of_separation_J_per_m2": 0.95, "shortest_distance_across_A": 2.25, "interface_dipole_eV": -0.11}, "standard_errors": {"electron_barrier_eV": 0.2, "hole_barrier_eV": 0.2, "interface_dipole_eV": 0.2}, "definitions": {"electron_barrier_eV": "The substrate's conduction edge less the Fermi level.", "hole_barrier_eV": "The Fermi level less the substrate's valence edge.", "work_of_separation_J_per_m2": "The energy to part the interface into two relaxed slabs, with the film still strained.", "shortest_distance_across_A": "The shortest distance between an atom of the substrate and one of the film.", "interface_dipole_eV": "How far joining raises the film's levels against the substrate's, from where a common vacuum level puts them.", "standard_errors": "Rough allowances for tied endings, a field in a slab, charge in r²SCAN's bands or a semimetal's gap on the k-mesh. They aren't statistical, and leave out the method's own error."}, "search": ["the learned potential PET-MAD, with D3's dispersion, relaxed 32 placings of 2 pairs of endings, and has a work of separation of 1.18 J/m² for this one", "K₂PdCl₄ ends, before relaxing and in one cell of its face, in Cl, K₂PdCl₂ at 1.5 Å, Cl₂ at 3.0 Å (the cut goes through a plane of Cl₂, and leaves it partly filled, with Cl)", "Cu₃Al ends, before relaxing and in one cell of its face, in CuAl, Cu₂ at 0.8 Å, Cu₂ at 2.2 Å"], "other_endings": ["in the same DFT with Cu₃Al ending in Cu₂, CuAl at 0.8 Å, CuAl at 2.3 Å, which ranks 0.15 J/m² behind: electron barrier 0.64 eV, hole barrier 2.41 eV, dipole +0.04 eV and work of separation 0.79 J/m², with a bare work function of 4.78 eV for Cu₃Al and Cu–Cl nearest across (its joined cell's furthest atom, of Pd, moved 2.13 Å; less sure, for a rearranged joined cell and the start of a reaction or of mixing)"], "bonding": "shortest distance across 2.25 Å (Al–Cl, the film's atom first); contacts within 1.17 times their covalent radii and 0.7 Å of both atoms' shortest: Al–Cl 4.0 per nm² at 2.25–2.43 Å, Cu–Cl 4.0 per nm² at 2.35–2.49 Å, Al–Pd 3.2 per nm² at 2.37–2.75 Å, Cu–Pd 4.0 per nm² at 2.50–3.03 Å, Cu–K 1.6 per nm² at 3.27–3.75 Å", "structure": {"cell_A": [[6.078, 7.821, 0.0], [-10.065, 7.821, 0.0], [0.0, 0.0, 46.08]], "symbols": "Cl K K Pd Cl Cl Cl Cl K K Pd Cl Cl Cl Cl K K Pd Cl Cl Cl Cl K K Pd Cl Cl Cl Cl K K Pd Cl Cl Cl Cl K K Pd Cl Cl Cl Cl K K Pd Cl Cl Cl Cl K K Pd Cl Cl Cl Cl K K Pd Cl Cl Cl Cl K K Pd Cl Cl Cl Cl K K Pd Cl Cl Cl Cl K K Pd Cl Cl Cl Al Cu Cu Cu Cu Cu Cu Al Al Cu Cu Cu Cu Cu Cu Al Al Cu Cu Cu Cu Cu Cu Al Al Cu Cu Cu Cu Cu Cu Al Al Cu Cu Cu Cu Cu Cu Al Al Cu Cu Cu Cu Cu Cu Al Al Cu Cu Cu Cu Cu Cu Al Al Cu Cu Cu Cu Cu Cu Al Al Cu Cu Cu Cu Cu Cu Al Al Cu Cu Cu Cu Cu Cu Al Al Cu Cu Cu Cu Cu Cu Al Al Cu Cu Cu Cu Cu Cu Al Al Cu Cu Cu Cu Cu Cu Al Al Cu Cu Cu Cu Cu Cu Al Al Cu Cu Cu Cu Cu Cu Al Al Cu Cu Cu Cu Cu Cu Al Al Cu Cu Cu Cu Cu Cu Al Al Cu Cu Cu Cu Cu Cu Al", "substrate_atoms": 84, "positions_from_the_learned_potential_A": [[-3.56, 9.04, 7.11], [-6.04, 7.96, 8.57], [-3.13, 11.7, 8.57], [-2.11, 7.91, 8.51], [1.33, 1.9, 8.49], [4.55, 6.06, 8.5], [-0.6, 6.74, 9.84], [-5.53, 10.57, 10.24], [-8.14, 9.42, 11.64], [-5.07, 13.38, 11.65], [-4.09, 9.45, 11.67], [-0.67, 3.46, 11.66], [2.56, 7.62, 11.67], [-2.66, 8.34, 13.12], [2.57, 4.28, 13.32], [-0.05, 3.17, 14.78], [2.99, 7.09, 14.78], [-6.08, 11.0, 14.78], [-4.66, 12.82, 14.78], [-7.5, 9.17, 14.78], [-4.66, 9.89, 16.23], [0.57, 5.83, 16.44], [-4.04, 12.54, 17.89], [-7.07, 8.63, 17.89], [1.99, 4.72, 17.89], [3.41, 6.55, 17.89], [0.57, 2.9, 17.89], [-6.65, 11.44, 19.35], [-1.42, 7.38, 19.55], [4.02, 6.33, 21.03], [0.9, 2.34, 20.99], [0.04, 6.24, 20.97], [-6.64, 8.12, 21.09], [-3.45, 12.26, 21.07], [1.51, 5.05, 22.33], [-1.55, 8.81, 23.52], [1.65, 9.57, 23.61], [-2.89, 11.65, 24.07], [-0.88, 0.95, 25.66], [-7.38, 10.22, 25.06], [-5.51, 12.75, 25.14], [1.64, 6.9, 25.12], [4.51, 9.04, 7.11], [2.04, 7.96, 8.57], [-1.14, 3.88, 8.57], [5.96, 7.91, 8.51], [-0.67, 9.73, 8.49], [-3.52, 6.06, 8.5], [-8.67, 6.74, 9.84], [2.54, 10.57, 10.24], [-0.07, 9.42, 11.64], [-3.07, 5.56, 11.65], [-2.1, 1.63, 11.67], [-2.67, 11.28, 11.66], [-5.51, 7.62, 11.67], [5.41, 8.34, 13.12], [0.57, 12.1, 13.32], [-2.04, 11.0, 14.78], [-5.08, 7.09, 14.78], [-4.08, 3.17, 14.78], [-2.66, 5.0, 14.78], [0.57, 9.17, 14.78], [3.41, 9.89, 16.23], [-1.42, 13.65, 16.44], [-2.04, 4.72, 17.89], [1.0, 8.63, 17.89], [-0.0, 12.54, 17.89], [-4.66, 6.55, 17.89], [-1.42, 10.72, 17.89], [1.42, 11.44, 19.35], [-3.41, 15.2, 19.55], [-4.04, 6.29, 20.92], [-1.07, 10.18, 20.81], [-1.97, 14.07, 20.99], [1.46, 8.1, 20.98], [-1.47, 4.47, 21.04], [-0.48, 12.89, 22.35], [-1.42, 1.59, 23.34], [-6.09, 7.64, 24.13], [-0.97, 4.6, 24.07], [-1.02, 7.83, 25.73], [-0.11, 11.5, 25.23], [-3.68, 6.06, 24.83], [-9.0, 7.06, 24.65], [0.85, 2.8, 38.97], [2.37, 4.75, 38.92], [-6.78, 10.3, 38.29], [-5.26, 12.25, 38.29], [1.6, 3.78, 36.76], [3.12, 5.73, 36.76], [-7.54, 9.32, 36.04], [-6.02, 11.27, 36.01], [0.84, 2.8, 34.55], [2.36, 4.76, 34.55], [-6.79, 10.29, 33.78], [-5.26, 12.26, 33.78], [1.6, 3.78, 32.36], [3.12, 5.73, 32.36], [-7.54, 9.32, 31.54], [-6.02, 11.26, 31.54], [0.85, 2.79, 30.11], [2.37, 4.75, 30.15], [-6.79, 10.31, 29.24], [-5.27, 12.23, 29.28], [1.58, 3.86, 27.88], [3.1, 5.73, 27.95], [-7.6, 9.3, 27.13], [-6.06, 11.25, 26.87], [3.89, 6.71, 38.97], [-0.67, 0.84, 38.92], [-3.74, 14.21, 38.29], [-8.3, 8.33, 38.29], [4.64, 7.69, 36.76], [0.08, 1.82, 36.76], [-4.51, 13.23, 36.04], [-9.06, 7.36, 36.01], [3.88, 6.71, 34.55], [-0.68, 0.85, 34.55], [-3.75, 14.2, 33.78], [-8.3, 8.34, 33.78], [4.64, 7.69, 32.36], [0.08, 1.82, 32.36], [-4.5, 13.23, 31.56], [-9.05, 7.36, 31.53], [3.91, 6.71, 30.13], [-0.66, 0.84, 30.13], [-3.74, 14.19, 29.28], [-8.29, 8.32, 29.25], [4.66, 7.68, 27.92], [0.09, 1.83, 27.9], [-4.53, 13.23, 27.16], [-9.12, 7.38, 26.93], [-2.51, 5.41, 38.97], [-0.99, 7.36, 38.92], [-0.07, 5.08, 38.29], [1.45, 7.03, 38.29], [-1.75, 6.39, 36.76], [-0.23, 8.34, 36.76], [-0.83, 4.1, 36.04], [0.69, 6.06, 36.01], [-2.51, 5.41, 34.55], [-0.99, 7.36, 34.55], [-0.08, 5.08, 33.78], [1.45, 7.04, 33.78], [-1.75, 6.39, 32.36], [-0.23, 8.34, 32.36], [-0.83, 4.1, 31.58], [0.69, 6.07, 31.58], [-2.51, 5.43, 30.11], [-1.0, 7.37, 30.15], [-0.06, 5.11, 29.39], [1.46, 7.04, 29.32], [-1.75, 6.43, 27.87], [-0.19, 8.39, 28.01], [-0.8, 4.14, 27.29], [0.59, 6.16, 27.07], [0.53, 9.32, 38.97], [-4.03, 3.45, 38.92], [2.97, 8.99, 38.29], [-1.59, 3.12, 38.29], [1.29, 10.3, 36.76], [-3.27, 4.43, 36.76], [2.2, 8.01, 36.04], [-2.35, 2.15, 36.01], [0.53, 9.32, 34.55], [-4.03, 3.45, 34.55], [2.96, 8.99, 33.78], [-1.59, 3.13, 33.78], [1.29, 10.3, 32.36], [-3.27, 4.43, 32.36], [2.21, 8.01, 31.57], [-2.36, 2.14, 31.58], [0.53, 9.33, 30.16], [-4.02, 3.46, 30.13], [2.97, 8.98, 29.33], [-1.59, 3.12, 29.39], [1.35, 10.3, 27.92], [-3.25, 4.43, 27.88], [2.27, 8.05, 27.11], [-2.33, 2.2, 27.11], [-5.86, 8.01, 38.97], [-4.34, 9.97, 38.92], [-3.42, 7.69, 38.29], [-1.91, 9.64, 38.29], [-5.11, 8.99, 36.76], [-3.59, 10.95, 36.76], [-4.19, 6.71, 36.04], [-2.67, 8.67, 36.01], [-5.87, 8.02, 34.55], [-4.35, 9.97, 34.55], [-3.43, 7.69, 33.78], [-1.91, 9.65, 33.78], [-5.11, 9.0, 32.36], [-3.59, 10.95, 32.36], [-4.19, 6.72, 31.55], [-2.68, 8.67, 31.55], [-5.88, 8.02, 30.1], [-4.36, 9.96, 30.1], [-3.45, 7.69, 29.28], [-1.94, 9.67, 29.33], [-5.13, 8.99, 27.8], [-3.63, 10.93, 27.82], [-4.18, 6.67, 27.02], [-2.75, 8.7, 27.11], [-2.82, 11.92, 38.97], [-7.38, 6.06, 38.92], [-0.38, 11.6, 38.29], [-4.95, 5.73, 38.29], [-2.07, 12.9, 36.76], [-6.63, 7.04, 36.76], [-1.15, 10.62, 36.04], [-5.71, 4.76, 36.01], [-2.83, 11.93, 34.55], [-7.39, 6.06, 34.55], [-0.39, 11.6, 33.78], [-4.95, 5.74, 33.78], [-2.07, 12.91, 32.36], [-6.63, 7.04, 32.36], [-1.16, 10.63, 31.57], [-5.71, 4.76, 31.55], [-2.84, 11.92, 30.12], [-7.38, 6.05, 30.1], [-0.39, 11.58, 29.3], [-4.93, 5.75, 29.29], [-2.11, 12.9, 27.87], [-6.65, 7.02, 27.81], [-1.15, 10.54, 27.12], [-5.74, 4.79, 27.17]], "relaxed_positions_A": [[-3.56, 9.04, 7.11], [-6.04, 7.96, 8.57], [-3.13, 11.7, 8.57], [-2.11, 7.91, 8.51], [1.33, 1.9, 8.49], [4.55, 6.06, 8.5], [-0.6, 6.74, 9.84], [-5.53, 10.57, 10.24], [-8.14, 9.42, 11.64], [-5.07, 13.38, 11.65], [-4.09, 9.45, 11.67], [-0.67, 3.46, 11.66], [2.56, 7.62, 11.67], [-2.66, 8.34, 13.12], [2.57, 4.28, 13.32], [-0.05, 3.17, 14.78], [2.99, 7.09, 14.78], [-6.08, 11.0, 14.78], [-4.66, 12.82, 14.78], [-7.5, 9.17, 14.78], [-4.66, 9.89, 16.23], [0.57, 5.83, 16.44], [-4.04, 12.54, 17.89], [-7.07, 8.63, 17.89], [1.99, 4.72, 17.89], [3.41, 6.55, 17.89], [0.57, 2.9, 17.89], [-6.65, 11.44, 19.35], [-1.42, 7.38, 19.55], [4.07, 6.36, 21.1], [0.91, 2.28, 21.06], [0.06, 6.23, 20.93], [-6.6, 8.09, 21.05], [-3.44, 12.22, 21.01], [1.54, 5.02, 22.27], [-1.55, 8.82, 23.49], [1.61, 9.6, 23.67], [-2.93, 11.64, 24.03], [-0.91, 0.97, 25.64], [-7.3, 10.15, 24.97], [-5.51, 12.76, 25.09], [1.54, 6.88, 25.05], [4.51, 9.04, 7.11], [2.04, 7.96, 8.57], [-1.14, 3.88, 8.57], [5.96, 7.91, 8.51], [-0.67, 9.73, 8.49], [-3.52, 6.06, 8.5], [-8.67, 6.74, 9.84], [2.54, 10.57, 10.24], [-0.07, 9.42, 11.64], [-3.07, 5.56, 11.65], [-2.1, 1.63, 11.67], [-2.67, 11.28, 11.66], [-5.51, 7.62, 11.67], [5.41, 8.34, 13.12], [0.57, 12.1, 13.32], [-2.04, 11.0, 14.78], [-5.08, 7.09, 14.78], [-4.08, 3.17, 14.78], [-2.66, 5.0, 14.78], [0.57, 9.17, 14.78], [3.41, 9.89, 16.23], [-1.42, 13.65, 16.44], [-2.04, 4.72, 17.89], [1.0, 8.63, 17.89], [0.0, 12.54, 17.89], [-4.66, 6.55, 17.89], [-1.42, 10.72, 17.89], [1.42, 11.44, 19.35], [-3.41, 15.2, 19.55], [-3.98, 6.29, 21.0], [-1.05, 10.16, 20.82], [-1.94, 14.03, 20.94], [1.48, 8.09, 20.96], [-1.44, 4.44, 20.99], [-0.46, 12.85, 22.28], [-1.46, 1.59, 23.31], [-6.12, 7.52, 24.15], [-0.94, 4.59, 24.06], [-1.04, 7.84, 25.72], [-0.17, 11.59, 25.17], [-3.64, 6.04, 24.71], [-9.05, 7.06, 24.6], [0.85, 2.8, 39.03], [2.37, 4.75, 38.98], [-6.77, 10.3, 38.35], [-5.26, 12.24, 38.35], [1.61, 3.78, 36.82], [3.13, 5.73, 36.82], [-7.54, 9.32, 36.1], [-6.02, 11.27, 36.07], [0.85, 2.8, 34.61], [2.37, 4.75, 34.61], [-6.78, 10.29, 33.84], [-5.26, 12.25, 33.84], [1.61, 3.78, 32.42], [3.13, 5.73, 32.42], [-7.54, 9.32, 31.57], [-6.02, 11.26, 31.57], [0.86, 2.8, 30.13], [2.37, 4.75, 30.19], [-6.78, 10.31, 29.24], [-5.27, 12.23, 29.31], [1.59, 3.84, 27.9], [3.1, 5.71, 27.97], [-7.58, 9.29, 27.14], [-6.14, 11.28, 26.78], [3.89, 6.71, 39.03], [-0.67, 0.84, 38.98], [-3.74, 14.21, 38.35], [-8.3, 8.33, 38.35], [4.65, 7.69, 36.82], [0.09, 1.82, 36.82], [-4.5, 13.23, 36.1], [-9.06, 7.36, 36.07], [3.89, 6.71, 34.61], [-0.67, 0.84, 34.61], [-3.74, 14.2, 33.84], [-8.3, 8.34, 33.84], [4.65, 7.69, 32.42], [0.09, 1.82, 32.42], [-4.5, 13.23, 31.59], [-9.05, 7.36, 31.56], [3.9, 6.71, 30.15], [-0.66, 0.84, 30.15], [-3.73, 14.2, 29.29], [-8.29, 8.32, 29.27], [4.67, 7.68, 27.92], [0.1, 1.82, 27.89], [-4.53, 13.22, 27.19], [-9.09, 7.35, 26.89], [-2.51, 5.4, 39.03], [-0.98, 7.36, 38.98], [-0.06, 5.08, 38.35], [1.45, 7.03, 38.35], [-1.75, 6.39, 36.82], [-0.23, 8.34, 36.82], [-0.83, 4.1, 36.1], [0.69, 6.06, 36.07], [-2.51, 5.41, 34.61], [-0.99, 7.36, 34.61], [-0.07, 5.08, 33.84], [1.45, 7.04, 33.84], [-1.75, 6.39, 32.42], [-0.23, 8.34, 32.42], [-0.83, 4.1, 31.61], [0.69, 6.07, 31.61], [-2.51, 5.43, 30.14], [-1.0, 7.37, 30.16], [-0.07, 5.11, 29.4], [1.47, 7.04, 29.34], [-1.72, 6.42, 27.87], [-0.18, 8.37, 28.01], [-0.79, 4.12, 27.29], [0.64, 6.12, 27.06], [0.53, 9.32, 39.03], [-4.02, 3.45, 38.98], [2.97, 8.99, 38.35], [-1.59, 3.12, 38.35], [1.29, 10.3, 36.82], [-3.27, 4.43, 36.82], [2.21, 8.01, 36.1], [-2.35, 2.15, 36.07], [0.53, 9.32, 34.61], [-4.03, 3.45, 34.61], [2.97, 8.99, 33.84], [-1.59, 3.13, 33.84], [1.29, 10.3, 32.42], [-3.27, 4.43, 32.42], [2.21, 8.01, 31.59], [-2.35, 2.14, 31.6], [0.54, 9.33, 30.18], [-4.02, 3.46, 30.17], [2.98, 8.99, 29.35], [-1.59, 3.12, 29.39], [1.36, 10.3, 27.93], [-3.24, 4.42, 27.89], [2.28, 8.03, 27.13], [-2.33, 2.2, 27.12], [-5.86, 8.01, 39.03], [-4.34, 9.97, 38.98], [-3.42, 7.69, 38.35], [-1.91, 9.64, 38.35], [-5.1, 8.99, 36.82], [-3.58, 10.95, 36.82], [-4.19, 6.71, 36.1], [-2.67, 8.67, 36.07], [-5.86, 8.02, 34.61], [-4.34, 9.97, 34.61], [-3.43, 7.69, 33.84], [-1.9, 9.65, 33.84], [-5.1, 9.0, 32.42], [-3.58, 10.95, 32.42], [-4.19, 6.71, 31.58], [-2.67, 8.67, 31.58], [-5.88, 8.01, 30.12], [-4.36, 9.96, 30.14], [-3.45, 7.68, 29.29], [-1.93, 9.66, 29.34], [-5.13, 8.99, 27.81], [-3.64, 10.92, 27.84], [-4.14, 6.65, 26.99], [-2.76, 8.7, 27.11], [-2.82, 11.92, 39.03], [-7.38, 6.05, 38.98], [-0.38, 11.6, 38.35], [-4.94, 5.73, 38.35], [-2.06, 12.9, 36.82], [-6.62, 7.04, 36.82], [-1.15, 10.62, 36.1], [-5.7, 4.76, 36.07], [-2.82, 11.93, 34.61], [-7.38, 6.06, 34.61], [-0.39, 11.6, 33.84], [-4.94, 5.74, 33.84], [-2.06, 12.91, 32.42], [-6.62, 7.03, 32.42], [-1.15, 10.63, 31.59], [-5.71, 4.76, 31.58], [-2.84, 11.92, 30.14], [-7.37, 6.05, 30.14], [-0.39, 11.58, 29.31], [-4.93, 5.75, 29.28], [-2.09, 12.9, 27.9], [-6.65, 7.0, 27.82], [-1.13, 10.53, 27.13], [-5.7, 4.75, 27.12]], "largest_force_eV_per_A": 0.022}, "notes_on_the_results": {"warnings": ["K₂PdCl₄'s bare levels, and so the dipole, are those of its partly filled plane, and may be far from a real surface's. So may the line-up, where the crystals hardly bond.", "The Fermi level has reached r²SCAN's own conduction band, whose carriers hold it back, so the barriers are less sure. The edges are read just behind the relaxed atoms.", "The joined cell has rearranged, moving an atom of Cl in K₂PdCl₄ by 2.2 Å, and another search could end elsewhere.", "The crystals have begun to react or mix, and the values include that. These atoms have lost at least half of their shortest bonds to their own crystal, and are bonded to the other: 2 Pd of K₂PdCl₄ (from Cl to Al), 2 Cl of K₂PdCl₄ (from Pd to Cu) and 2 Cl of K₂PdCl₄ (from Pd to Al)."]}, "run_times": ["structure search with the learned potential PET-MAD and D3 (228 atoms): 693 s on 16 vCPUs (AMD EPYC).", "r²SCAN+rVV10 potentials and edges of a bulk crystal in our DFT code (7 atoms): 6 s on 16 vCPUs (Intel Xeon).", "HSE06 band edges of a bulk crystal in our DFT code (7 atoms): 6 s on 16 vCPUs (AMD EPYC).", "r²SCAN+rVV10 relaxation of a slab in our DFT code, 5 runs (84 to 228 atoms): 72 to 1,081 s each on 16 vCPUs (AMD EPYC, Intel Xeon).", "r²SCAN+rVV10 single point of a slab in our DFT code, 2 runs (228 atoms): 505 to 513 s each on 60 vCPUs (Intel Xeon).", "r²SCAN+rVV10 single point of a slab in our DFT code, 3 runs (84 to 144 atoms): 119 to 475 s each on 16 vCPUs (AMD EPYC, Intel Xeon)."]}